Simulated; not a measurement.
{"series": "The size of Te on a site of O in crystals with a gap, at the charge -1", "what_changes": "the host", "about": "These values are gathered from the members' own records, and the series may have further members that aren't given here. A pair of members is compared in the methods that have both. The methods disagree on it if two put it in opposite orders, each by more than any stated margin, and it's otherwise too close to tell if one is within that margin. Signs are counted likewise. A percentage is null where the mean size is within the margin. Agreement between methods doesn't show that they're right.", "quantities": [{"quantity": "the relaxation volume with the Fermi level tied to the valence band's edge, in Å³", "methods_and_checks": ["Plane-wave PAW DFT, from supercells' stresses, with each method on its own lattice. Against measurements, and as a share of their mean size, HSE06 missed the volumes of 12 dopants in Si, Ge, GaAs and diamond by 20% on average, the pressure shifts of 16 levels in Si, Ge, GaAs and InP by 19%, and the traceless dipoles of 6 defects in Si and diamond by 26%, with every clear sign right. Most of those levels' shifts are largely the band's own. No other host was checked, and so no oxide or nitride."], "members": [{"member": "monoclinic HfO2", "HSE06": 15.5, "DD-r²SCAN": 16.3, "r²SCAN": 16.1}, {"member": "monoclinic ZrO2", "HSE06": 14.5, "DD-r²SCAN": 14.5, "r²SCAN": 14.5}], "agreement": {"margin": 0.7, "all methods": {"on_each_member's_sign": {"agree": 2, "disagree": 0}, "on_each_pair's_order": {"agree": 1, "disagree": 0}}, "DD-r²SCAN against HSE06": {"on_each_member's_sign": {"agree": 2, "disagree": 0}, "on_each_pair's_order": {"agree": 1, "disagree": 0}, "mean_difference": 0.4, "mean_absolute_difference_as_percent_of_the_mean_size": 2.7, "mean_absolute_difference_in_changes_between_members_as_percent_of_their_mean_size": 80.0}, "r²SCAN against HSE06": {"on_each_member's_sign": {"agree": 2, "disagree": 0}, "on_each_pair's_order": {"agree": 1, "disagree": 0}, "mean_difference": 0.3, "mean_absolute_difference_as_percent_of_the_mean_size": 2.0, "mean_absolute_difference_in_changes_between_members_as_percent_of_their_mean_size": 60.0}}}]}